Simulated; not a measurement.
{"property": "migration barrier, by several methods", "host": "Si", "host_structure": "diamond-cubic", "defect": "interstitial Ca", "charge": 2, "unpaired_electrons": 0, "definition": "The highest point of the lowest path that was found on which the guest can travel without end in at least one direction, counted from the defect's lowest form (a form is a relaxed local minimum), at a fixed charge and spin. As for diffusion in equilibrium, the path needn't pass through that form, though a guest that starts there has to get out of it first. The guest may take a host atom's site while that atom stays beside it (within 3.3 Å for the lowest form, unless the path has a lower one, and about 4.7 Å on the way, or 0.3 Å more in the larger cell). It leaves out the energy to form the defect, and any trapping at others. That path is r²SCAN's, for travel in all three dimensions. Only this charge was tried. It needn't be the stable one at a given Fermi level.", "in_every_method": "The structures are r²SCAN's, in fixed supercells on the host's r²SCAN lattice, and the other methods' values are at those. A method shares the doubts of those that it builds on. There is no zero-point, thermal or spin–orbit term, and the two functionals have no added dispersion term. The values are for supercells with no spin polarisation, and a state with opposite moments on two parts of the defect can be lower. A charged cell has a uniform background, and no correction, which would nearly cancel in a barrier.", "check_against_measurements": "The measured barriers were of guests and vacancies, mostly in silicon, all under 2.1 eV, and none of a halogen. RPA+ and CCSD(T) came no nearer than r²SCAN. The search can miss a lower form or path, which no later method would mend, and a measured barrier can include trapping or be along a harder direction.", "methods": [{"method": "r²SCAN", "program": "dft", "how": "Plane-wave PAW DFT, on the host's r²SCAN lattice, with the supercell fixed and all atoms free. Forms were relaxed from many starts and joined by climbing-image elastic bands, in r²SCAN at 420 eV, in 64 sites with 2×2×2 k-points. The search then went on from its low forms and hops in 216 sites with one mean-value k-point. In all it took 35 relaxations and 15 bands in r²SCAN. r²SCAN's barrier is from single points on the deciding structures, at 520 eV with 2×2×2 k-points. Those runs were made earlier, and aren't among the times below.", "known_error": "It missed 20 measured barriers in covalent semiconductors by 0.11 eV on average (at worst 0.75 too low).", "barrier_eV": 1.6}, {"method": "HSE06", "program": "dft", "how": "r²SCAN's value, plus the change from r²SCAN to HSE06 in self-consistent single points, in 64 sites at 520 eV with 2×2×2 k-points.", "known_error": "It missed 20 measured barriers in covalent semiconductors by 0.14 eV on average (at worst 0.76 too low).", "barrier_eV": 1.64}, {"method": "RPA+ on r²SCAN's orbitals", "program": "dft", "how": "r²SCAN's value, plus the change from r²SCAN to exact exchange with random-phase correlation and a local short-range correction, evaluated once on r²SCAN's orbitals. That is for the whole cell of 64 sites at 500 eV, without the cores' correlation, at the one k-point (½, ½, 0).", "known_error": "It missed 19 measured barriers in covalent semiconductors by 0.11 eV on average (at worst 0.78 too low). Another k-point moved its change by up to 0.24 eV in a test with a small gap, and by 0.03 or less in four others.", "barrier_eV": 1.67, "each_run_with_its_scf": ["5.4 minutes on 32 vCPUs, with 13 GiB", "6.2 minutes on 32 vCPUs, with 13 GiB"]}, {"method": "RPA+ on HSE06's orbitals", "program": "dft", "how": "HSE06's value, plus the change from HSE06 to exact exchange with random-phase correlation and a local short-range correction, evaluated once on HSE06's orbitals. That is for the whole cell of 64 sites at 500 eV, without the cores' correlation, at the one k-point (½, ½, 0).", "known_error": "It missed 20 measured barriers in covalent semiconductors by 0.11 eV on average (at worst 0.77 too low). Other k-points moved its change by up to 0.05 eV in five hops in Si and Ge.", "barrier_eV": 1.66, "each_run_with_its_scf": ["6.4 minutes on 32 vCPUs, with 18 GiB", "6.1 minutes on 32 vCPUs, with 18 GiB"]}, {"method": "CCSD(T) embedded in RPA+", "program": "dft", "how": "The value in RPA+ on HSE06's orbitals, plus the change when coupled cluster with singles, doubles and perturbative triples replaces it for 64 electrons on and around 1 Ca and 10 Si, in the same cell and at the same k-point. It keeps about 8 to 11 virtual natural orbitals for each occupied one, with an MP2 correction for more. The rest of the crystal stays in RPA+.", "known_error": "It missed 20 measured barriers in covalent semiconductors by 0.11 eV on average (at worst 0.73 too low). A larger region or more virtual orbitals moved it by up to 0.03 eV in five simple closed-shell hops.", "barrier_eV": 1.69, "each_run_with_its_scf_and_rpa": ["30.3 minutes on 32 vCPUs, with 41 GiB", "38.9 minutes on 32 vCPUs, with 42 GiB"]}], "warnings_in_those_runs": {"correlation_precision": "With these settings, the correlated method runs partly below double precision."}, "structures": {"about": "r²SCAN's places in the smaller cell, in Å, of the atoms near the change, at the minimum and then at the saddle, where like atoms are paired by nearness. The saddle needn't lie beside the minimum, so the arrows needn't show a single hop, and an atom's periodic image may be nearer to the guest than the place that is shown. A star marks CCSD(T)'s region.", "unit_cell_ang": [[5.444, 0.0, 0.0], [0.0, 5.444, 0.0], [0.0, 0.0, 5.444]], "supercell_ang": [[0.0, -10.888, 0.0], [-10.888, 0.0, 0.0], [0.0, 0.0, -10.888]], "atoms": ["Ca* 0.00 0.00 0.00 → -0.68 0.68 0.68", "Si* 1.48 1.48 1.48 → 1.61 1.49 1.48", "Si* 0.00 0.00 2.82 → 0.13 -0.12 2.97", "Si* -1.48 -1.48 1.48 → -1.49 -1.61 1.48", "Si* 0.00 2.82 0.00 → 0.13 2.97 -0.13", "Si* -1.48 1.48 -1.48 → -1.48 1.49 -1.61", "Si* -2.82 0.00 0.00 → -2.97 -0.12 -0.13", "Si* 1.48 -1.48 -1.48 → 1.30 -1.30 -1.30", "Si* 0.00 -2.82 0.00 → -0.02 -2.74 0.02", "Si* 0.00 0.00 -2.82 → -0.02 0.03 -2.75", "Si* 2.82 0.00 0.00 → 2.75 0.03 0.02"]}, "run_times": ["r²SCAN single point, in the DFT code, 2 runs (65 atoms): 13 to 20 s each on 16 vCPUs (AMD EPYC).", "HSE06 single point, in the DFT code, 2 runs (65 atoms): 59 to 68 s each on 16 vCPUs (AMD EPYC).", "RPA+ single point on r²SCAN's orbitals, in the DFT code, 2 runs (65 atoms): 325 to 372 s each on 32 vCPUs (AMD EPYC).", "RPA+ single point on HSE06's orbitals, in the DFT code, 2 runs (65 atoms): 366 to 386 s each on 32 vCPUs (AMD EPYC).", "CCSD(T) within RPA+ single point on HSE06's orbitals, in the DFT code, 2 runs (65 atoms): 1,819 to 2,336 s each on 32 vCPUs (AMD EPYC)."]}